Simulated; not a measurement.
{"formula": "Ti3PtAl2C", "space_group": "Fd-3m", "property": "Bader charges", "method": {"name": "r²SCAN, with Bader's analysis of the density", "program": "our DFT code", "known_error": "In our tests on over 100 crystals, our DFT code's and VASP's mean charges of an element differed by 0.01 e in the median, and by about 0.3 e at most, in perchlorates, where our DFT code's match a calculation with all the electrons."}, "notes": ["A Bader charge is not an oxidation state: in a salt it's usually smaller, and in an alloy it also counts how the atoms share the space.", "Our own script averages the atoms' charges, and gives any maximum of the density on a bond between two like atoms of a non-metal or metalloid to those atoms.", "Electrons between the atoms, as in an electride, count as an atom's unless the density has a maximum there.", "The values leave out spin–orbit coupling."], "structure": {"origin_choice": 2, "cell": {"a": 11.606}, "sites": [["Ti", "48f", 0.4401, 0.125, 0.125], ["Pt", "16c", 0, 0, 0], ["Al", "32e", 0.21, 0.21, 0.21], ["C", "16d", 0.5, 0.5, 0.5]], "relaxed_in": "r²SCAN", "starting_structure": "a guess, made by putting other elements into another crystal's structure, and relaxing or resizing it with learned potentials"}, "values": {"mean_charges_e": {"Ti": 1.4, "Pt": -4.12, "Al": 1.06, "C": -2.18}, "mean_basin_volumes_Å3": {"Ti": 10.5, "Pt": 32.2, "Al": 9.9, "C": 14.4}}, "ground_state": {"method": "r²SCAN", "program": "our DFT code", "energy_above_hull_meV_per_atom": 0, "magnetic_order": "none"}, "run_times": {"this_property": ["Our DFT code, r²SCAN single point with Bader charges (28 atoms, 6×6×6 k-mesh): 42 s on 4 vCPUs (AMD EPYC)."]}}